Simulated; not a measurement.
{"material": "Fm-3m NiSi₂(110) on Cmc2₁ Bi₂SiO₅(100)", "family": "metals on semiconductors and insulators", "design": {"substrate": "Bi2SiO5", "film": "NiSi2", "fit": 1}, "method": "One abrupt interface between two stoichiometric slabs in vacuum, at 0 K, with the film strained to the substrate. Indices are on the axes of each space group's standard setting. Each crystal was relaxed beforehand in r²SCAN+rVV10 in VASP. The learned potential PET-MAD ranked its faces and endings, and with D3 chose the arrangement, and but for magnetic metals and some other magnets set the film's thinning and inner displacements and each slab's far face, which DFT holds as they are. r²SCAN+rVV10 in our DFT code (PAW, 480 eV, dipole correction) relaxed up to 6 Å on each side of the interface, and the same atoms of each slab alone, for up to three pairs of endings. The values are those of the pair with the highest work of separation less the cost of its two cuts, which is the potential's less what the bare slabs gain in DFT. Band edges are those of the unstrained bulk crystals in HSE06, plus any spin–orbit shift, lined up by the atoms' potentials in each slab's middle, and followed to the interface along any field there. The spin–orbit shifts of Bi₂SiO₅ are HSE06's own, on that build. They're how far the whole zone's edges move, against the mean potential, when the coupling is turned on.", "check_against_measurements": {"summary": "The barriers were compared with published measurements on 249 pairs, whatever face was measured and with a pair's two barriers related by its measured gap, and were 0.45 eV off for electrons and 0.53 for holes (root mean square), with the largest misses on wide gaps. Their differences between two substrates under one metal beat predicting none, though for electrons only narrowly without the gaps of over 5 eV, but those between two metals on one substrate didn't: they were 0.44 eV off against 0.38, though 70% of those measured at 0.2 eV or more had the right sign. The works were compared with those of 62 pairs, mostly from liquid drops on ceramics or glass and then raised by 28% (the median by which the solid metals' calculated surface energies exceed their liquids' measured surface tensions), and were 0.76 J/m² too high on average, most of all on nitrides, SiC and diamond, and their differences were worse than predicting none (1.04 against 0.54 J/m²). The dipole is unchecked. Where two metals' barriers were calculated to differ by 0.65 eV or more, the measured difference was typically a third of that, so a ranking of metals is the calculation's, and may not hold in real contacts. The 25 electron barriers that were calculated at 0.6 eV or less, with 1.5 eV or more for holes, were 0.5 eV too low on average. About a fifth of the library was added after this comparison: most of its magnets, ordered alloys and semimetals, every crystal of over 24 atoms, and those with Pr, Nd or a noble gas. Eleven electron barriers with those metals, seven of them Cr's, were then 0.77 eV off, or 0.43 without Cr on BN, which was 2.2 eV too low. Three more were stopped unfinished.", "properties": {"electron barrier": {"bar": "missed, with an error in a change of substrate of 0.63 eV, against a bar of 0.40 and 1.31 for predicting no change", "least_change_taken_as_resolved": "0.65 eV"}, "hole barrier": {"bar": "missed, with an error in a change of substrate of 0.80 eV, against a bar of 0.40 and 1.71 for predicting no change", "least_change_taken_as_resolved": "0.8 eV"}}, "failed": {"a barrier's change between two metals on one substrate": "an error of 0.44 eV, against a bar of 0.40 and 0.38 for predicting no change", "work of separation": "an error in a change of 1.04 J/m², against a bar of 0.45 and 0.54 for predicting no change"}}, "known_limit": "Against measurements of liquid metals on crystals with a gap, this method's works of separation did worse than predicting no change. They are those of ideal, clean faces, and can be many times the measured ones, above all on diamond, SiC and nitrides. Our DFT code often warns that a k-mesh, which is shifted off Γ, lacks the crystal's symmetry. For 107 bulk crystals with that warning, the HSE06 gaps were within 0.1 eV of VASP's. Its effect on the slabs is untested.", "warnings": ["Nothing tests how far the two crystals would react in time, or whether this interface could be grown. Other faces, endings or oxygen contents can give very different values."], "caution": "Some of these results are doubtful; see the notes after them.", "substrate": {"formula": "Bi2SiO5", "space_group": "Cmc2_1", "lattice_lengths_A": [15.134, 5.467, 5.31], "face": "(100)", "cells_in_the_ending": 1, "outer_planes_before_relaxing": "O₂, Bi₂ at 1.3 Å, O₂ at 2.4 Å (the cut goes through a plane of O₄, and leaves it partly filled, with O₂)", "on_the_relaxed_bare_face": "each element's outermost atom lies at a depth of 0.0 Å for O, 1.0 Å for Bi and 3.5 Å for Si", "hse06_gap_eV": 3.65, "r2scan_rvv10_gap_without_spin_orbit_coupling_eV": 3.26, "spin_orbit_coupling_included": true, "bare_ionisation_energy_eV": null, "bare_electron_affinity_eV": null}, "film": {"formula": "NiSi2", "space_group": "Fm-3m", "lattice_lengths_A": [5.375, 5.375, 5.375], "face": "(110)", "cells_in_the_ending": 1, "outer_planes_before_relaxing": "NiSi₂, NiSi₂ at 1.9 Å", "on_the_relaxed_bare_face": "each element's outermost atom lies at a depth of 0.0 Å for Si and 0.1 Å for Ni", "note": "The lattice lengths are the unstrained crystal's, and the bare levels the strained film's.", "bare_work_function_eV": 4.62}, "fit": "3 cells of NiSi₂(110) on 2 of Bi₂SiO₅(100), with [001] along [001], in 58.1 Å² and 159 atoms; the film is strained by −1.2% and −4.1% in the plane and +2.3% along its normal", "values": {"electron_barrier_eV": 0.65, "hole_barrier_eV": 3.0, "work_of_separation_J_per_m2": null, "shortest_distance_across_A": 1.65, "interface_dipole_eV": null}, "standard_errors": {}, "definitions": {"electron_barrier_eV": "The substrate's conduction edge less the Fermi level.", "hole_barrier_eV": "The Fermi level less the substrate's valence edge.", "work_of_separation_J_per_m2": "The energy to part the interface into two relaxed slabs, with the film still strained.", "shortest_distance_across_A": "The shortest distance between an atom of the substrate and one of the film.", "interface_dipole_eV": "How far joining raises the film's levels against the substrate's, from where a common vacuum level puts them."}, "search": ["Bi₂SiO₅ ends, before relaxing and in one cell of its face, in O₂, Bi₂ at 1.3 Å, O₂ at 2.4 Å (the cut goes through a plane of O₄, and leaves it partly filled, with O₂)", "NiSi₂ ends, before relaxing and in one cell of its face, in NiSi₂, NiSi₂ at 1.9 Å"], "other_endings": [], "bonding": "shortest distance across 1.65 Å (Si–O, the film's atom first); contacts within 1.17 times their covalent radii and 0.7 Å of both atoms' shortest: Si–O 6.9 per nm² at 1.65–1.70 Å, Ni–Bi 5.2 per nm² at 2.55–2.98 Å, Si–Bi 3.4 per nm² at 2.66–2.68 Å", "structure": {"cell_A": [[5.31, 0.0, 0.0], [0.0, 10.934, 0.0], [0.0, 0.0, 50.4]], "symbols": "O O Bi Bi O O Si Si O O O O Bi Bi O O O O Bi Bi O O Si Si O O O O Bi Bi O O O O Bi Bi O O Si Si O O O O Bi Bi O O O O Bi Bi O O Si Si O O O O Bi Bi O O O O Bi Bi O O Si Si O O O O Bi Bi O O O O Bi Bi O O Si Si O O O O Bi Bi O O Ni Si Si Ni Si Si Ni Si Si Ni Si Si Ni Si Si Ni Si Si Ni Si Si Ni Si Si Ni Si Si Ni Si Si Ni Si Si Ni Si Si Ni Si Si Ni Si Si Ni Si Si Ni Si Si Ni Si Si Ni Si Si Ni Si Si Ni Si Si Ni Si Si", "substrate_atoms": 96, "positions_from_the_learned_potential_A": [[1.68, 4.93, 7.27], [4.33, 0.54, 7.27], [5.23, 4.47, 8.25], [2.58, 1.0, 8.26], [3.15, 4.85, 9.69], [0.5, 0.62, 9.69], [0.27, 1.76, 10.81], [2.92, 3.71, 10.81], [4.14, 2.57, 10.6], [1.48, 2.9, 10.6], [0.34, 1.19, 12.32], [2.99, 4.29, 12.31], [2.68, 1.21, 13.33], [0.02, 4.26, 13.33], [4.11, 0.05, 14.61], [1.45, 5.41, 14.61], [1.45, 2.68, 14.62], [4.11, 2.79, 14.62], [0.02, 1.52, 15.91], [2.68, 3.94, 15.91], [3.05, 1.78, 17.01], [0.39, 3.68, 17.01], [0.28, 4.49, 18.4], [2.94, 0.98, 18.4], [4.18, 5.34, 18.4], [1.52, 0.13, 18.4], [0.39, 3.68, 19.79], [3.05, 1.78, 19.79], [2.68, 3.94, 20.9], [0.02, 1.52, 20.9], [4.11, 2.79, 22.18], [1.45, 2.68, 22.18], [1.45, 5.41, 22.19], [4.11, 0.05, 22.19], [0.02, 4.26, 23.47], [2.68, 1.21, 23.47], [3.09, 4.56, 24.64], [0.37, 1.0, 24.45], [0.29, 1.73, 25.87], [2.94, 3.67, 25.94], [4.15, 2.53, 25.94], [1.52, 2.85, 25.87], [0.48, 0.83, 27.18], [3.04, 4.33, 27.41], [2.66, 0.89, 27.91], [5.22, 3.31, 29.16], [3.98, 1.17, 29.71], [1.47, 4.9, 29.76], [1.68, 10.39, 7.27], [4.33, 6.01, 7.27], [5.23, 9.94, 8.25], [2.58, 6.46, 8.26], [3.15, 10.32, 9.69], [0.5, 6.09, 9.69], [0.27, 7.23, 10.81], [2.92, 9.18, 10.81], [4.14, 8.04, 10.6], [1.48, 8.37, 10.6], [0.34, 6.65, 12.32], [2.99, 9.76, 12.31], [2.68, 6.68, 13.33], [0.02, 9.72, 13.33], [4.11, 5.52, 14.61], [1.45, 10.88, 14.61], [1.45, 8.15, 14.62], [4.11, 8.25, 14.62], [0.02, 6.99, 15.91], [2.68, 9.41, 15.91], [3.05, 7.25, 17.01], [0.39, 9.15, 17.01], [0.28, 9.95, 18.4], [2.94, 6.45, 18.4], [4.18, 10.8, 18.4], [1.52, 5.6, 18.4], [0.39, 9.15, 19.79], [3.05, 7.25, 19.79], [2.68, 9.41, 20.9], [0.02, 6.99, 20.9], [4.11, 8.25, 22.18], [1.45, 8.15, 22.18], [1.45, 10.88, 22.19], [4.11, 5.52, 22.19], [0.02, 9.72, 23.47], [2.68, 6.68, 23.47], [3.19, 9.98, 24.91], [0.31, 6.47, 24.52], [0.31, 7.1, 26.0], [2.96, 9.02, 26.17], [4.16, 7.87, 26.26], [1.53, 8.22, 26.02], [0.58, 6.06, 27.21], [2.9, 9.72, 27.65], [2.5, 6.15, 28.33], [0.13, 8.89, 29.37], [3.94, 5.21, 29.83], [1.53, 1.65, 29.68], [0.11, 6.9, 43.03], [1.55, 8.72, 43.13], [3.98, 8.72, 43.13], [2.77, 8.71, 41.04], [4.13, 6.89, 41.2], [1.41, 6.89, 41.2], [0.12, 6.89, 39.21], [1.47, 8.71, 39.21], [4.07, 8.71, 39.21], [2.77, 8.71, 37.3], [4.14, 6.88, 37.3], [1.4, 6.88, 37.3], [0.11, 6.86, 35.4], [1.45, 8.71, 35.42], [4.11, 8.71, 35.43], [2.79, 8.72, 33.64], [4.14, 6.9, 33.45], [1.43, 6.92, 33.48], [0.17, 7.03, 31.68], [1.68, 8.7, 31.55], [3.96, 8.71, 31.57], [0.11, 10.54, 43.03], [1.55, 1.43, 43.13], [3.98, 1.43, 43.13], [2.77, 1.42, 41.04], [4.13, 10.53, 41.2], [1.41, 10.53, 41.2], [0.12, 10.53, 39.21], [1.47, 1.42, 39.21], [4.07, 1.42, 39.21], [2.77, 1.42, 37.3], [4.14, 10.53, 37.3], [1.4, 10.53, 37.3], [0.12, 10.56, 35.4], [1.51, 1.42, 35.3], [4.03, 1.42, 35.31], [2.76, 1.39, 33.26], [4.15, 10.53, 33.43], [1.43, 10.51, 33.47], [0.18, 10.4, 31.66], [1.34, 1.4, 31.32], [4.17, 1.3, 31.33], [0.11, 3.25, 43.03], [1.55, 5.07, 43.13], [3.98, 5.07, 43.13], [2.77, 5.07, 41.04], [4.13, 3.24, 41.2], [1.41, 3.24, 41.2], [0.12, 3.24, 39.21], [1.47, 5.06, 39.21], [4.07, 5.06, 39.21], [2.77, 5.06, 37.3], [4.14, 3.24, 37.3], [1.4, 3.24, 37.3], [0.12, 3.24, 35.4], [1.5, 5.05, 35.32], [4.04, 5.05, 35.32], [2.75, 5.09, 33.31], [4.07, 3.24, 33.5], [1.41, 3.23, 33.42], [0.01, 3.22, 31.73], [1.31, 5.08, 31.42], [4.16, 5.15, 31.45]], "relaxed_positions_A": [[1.68, 4.93, 7.27], [4.33, 0.54, 7.27], [5.23, 4.47, 8.25], [2.58, 1.0, 8.26], [3.15, 4.85, 9.69], [0.5, 0.62, 9.69], [0.27, 1.76, 10.81], [2.92, 3.71, 10.81], [4.14, 2.57, 10.6], [1.48, 2.9, 10.6], [0.34, 1.19, 12.32], [2.99, 4.29, 12.31], [2.68, 1.21, 13.33], [0.02, 4.26, 13.33], [4.11, 0.05, 14.61], [1.45, 5.41, 14.61], [1.45, 2.68, 14.62], [4.11, 2.79, 14.62], [0.02, 1.52, 15.91], [2.68, 3.94, 15.91], [3.05, 1.78, 17.01], [0.39, 3.68, 17.01], [0.28, 4.49, 18.4], [2.94, 0.98, 18.4], [4.18, 5.34, 18.4], [1.52, 0.13, 18.4], [0.39, 3.68, 19.79], [3.05, 1.78, 19.79], [2.68, 3.94, 20.9], [0.02, 1.52, 20.9], [4.11, 2.79, 22.18], [1.45, 2.68, 22.18], [1.45, 5.41, 22.19], [4.11, 0.05, 22.19], [0.02, 4.26, 23.47], [2.68, 1.21, 23.47], [3.06, 4.55, 24.59], [0.36, 1.0, 24.43], [0.28, 1.73, 25.86], [2.93, 3.68, 25.92], [4.16, 2.56, 25.9], [1.52, 2.83, 25.86], [0.45, 0.83, 27.17], [3.02, 4.38, 27.36], [2.64, 0.91, 27.94], [5.18, 3.32, 29.16], [3.98, 1.1, 29.69], [1.46, 4.89, 29.71], [1.68, 10.39, 7.27], [4.33, 6.01, 7.27], [5.23, 9.94, 8.25], [2.58, 6.46, 8.26], [3.15, 10.32, 9.69], [0.5, 6.09, 9.69], [0.27, 7.23, 10.81], [2.92, 9.18, 10.81], [4.14, 8.04, 10.6], [1.48, 8.37, 10.6], [0.34, 6.65, 12.32], [2.99, 9.76, 12.31], [2.68, 6.68, 13.33], [0.02, 9.72, 13.33], [4.11, 5.52, 14.61], [1.45, 10.88, 14.61], [1.45, 8.15, 14.62], [4.11, 8.25, 14.62], [0.02, 6.99, 15.91], [2.68, 9.41, 15.91], [3.05, 7.25, 17.01], [0.39, 9.15, 17.01], [0.28, 9.95, 18.4], [2.94, 6.45, 18.4], [4.18, 10.8, 18.4], [1.52, 5.6, 18.4], [0.39, 9.15, 19.79], [3.05, 7.25, 19.79], [2.68, 9.41, 20.9], [0.02, 6.99, 20.9], [4.11, 8.25, 22.18], [1.45, 8.15, 22.18], [1.45, 10.88, 22.19], [4.11, 5.52, 22.19], [0.02, 9.72, 23.47], [2.68, 6.68, 23.47], [3.15, 10.0, 24.85], [0.32, 6.46, 24.51], [0.3, 7.12, 25.98], [2.96, 9.05, 26.14], [4.17, 7.92, 26.18], [1.54, 8.22, 25.98], [0.54, 6.11, 27.22], [2.92, 9.74, 27.62], [2.49, 6.17, 28.32], [0.13, 8.92, 29.38], [3.94, 5.26, 29.8], [1.51, 1.66, 29.66], [0.1, 6.89, 43.05], [1.54, 8.71, 43.15], [3.97, 8.71, 43.16], [2.75, 8.71, 41.07], [4.12, 6.88, 41.22], [1.39, 6.88, 41.22], [0.1, 6.88, 39.23], [1.45, 8.7, 39.23], [4.06, 8.7, 39.24], [2.76, 8.7, 37.32], [4.12, 6.88, 37.32], [1.39, 6.88, 37.32], [0.1, 6.85, 35.42], [1.43, 8.7, 35.43], [4.1, 8.7, 35.45], [2.79, 8.7, 33.65], [4.13, 6.89, 33.44], [1.42, 6.91, 33.49], [0.17, 7.01, 31.67], [1.67, 8.69, 31.56], [3.98, 8.7, 31.59], [0.1, 10.53, 43.05], [1.54, 1.42, 43.15], [3.97, 1.42, 43.16], [2.75, 1.42, 41.07], [4.12, 10.53, 41.22], [1.39, 10.53, 41.22], [0.1, 10.53, 39.23], [1.45, 1.41, 39.23], [4.06, 1.41, 39.24], [2.76, 1.41, 37.32], [4.12, 10.52, 37.32], [1.39, 10.52, 37.32], [0.1, 10.55, 35.43], [1.49, 1.42, 35.31], [4.03, 1.42, 35.32], [2.76, 1.38, 33.29], [4.15, 10.51, 33.45], [1.42, 10.5, 33.5], [0.18, 10.41, 31.68], [1.34, 1.41, 31.31], [4.15, 1.29, 31.32], [0.1, 3.25, 43.05], [1.54, 5.07, 43.15], [3.97, 5.07, 43.16], [2.75, 5.06, 41.07], [4.12, 3.24, 41.22], [1.39, 3.24, 41.22], [0.1, 3.24, 39.23], [1.45, 5.06, 39.23], [4.06, 5.06, 39.24], [2.76, 5.06, 37.32], [4.12, 3.23, 37.32], [1.39, 3.23, 37.32], [0.11, 3.23, 35.42], [1.48, 5.04, 35.32], [4.03, 5.04, 35.32], [2.74, 5.08, 33.31], [4.06, 3.23, 33.48], [1.4, 3.22, 33.39], [-0.01, 3.21, 31.71], [1.31, 5.05, 31.39], [4.15, 5.15, 31.43]], "largest_force_eV_per_A": 0.072}, "notes_on_the_results": {"warnings": ["Bi₂SiO₅'s bare levels, and so the dipole, are those of its partly filled plane, and may be far from a real surface's. So may the line-up, where the crystals hardly bond.", "The joined cell has rearranged, moving an atom of O in Bi₂SiO₅ by 1.7 Å, and another search could end elsewhere.", "The crystals have begun to react or mix, and the values include that. These atoms have lost at least half of their shortest bonds to their own crystal, and are bonded to the other: 1 Bi of Bi₂SiO₅ (from O to Si).", "The comparison with measurements had no search of the whole zone, and took every spin–orbit shift from r²SCAN, so it doesn't test how the edges of Bi₂SiO₅ are found here."], "why_null": "Values of bare_ionisation_energy_eV, bare_electron_affinity_eV, work_of_separation_J_per_m2 and interface_dipole_eV that aren't known to be sound are left out."}, "run_times": ["structure search with the learned potential PET-MAD and D3 (159 atoms): 781 s on 16 vCPUs (AMD EPYC).", "r²SCAN+rVV10 potentials and edges of a bulk crystal in our DFT code (16 atoms): 6 s on 16 vCPUs (AMD EPYC).", "HSE06 band edges of a bulk crystal in our DFT code (16 atoms): 21 s on 16 vCPUs (AMD EPYC).", "r²SCAN+rVV10 relaxation of a slab in our DFT code, 3 runs (63 to 159 atoms): 68 to 609 s each on 16 vCPUs (AMD EPYC).", "r²SCAN+rVV10 single point of a slab in our DFT code, 3 runs (63 to 159 atoms): 60 to 475 s each on 16 vCPUs (AMD EPYC).", "HSE06 band edges of Bi₂SiO₅, at listed points and over the zone, in our DFT code (16 atoms): 19 s on 16 vCPUs (AMD EPYC).", "HSE06 band edges of Bi₂SiO₅ over the zone, without and with spin–orbit coupling, each started from r²SCAN, in our DFT code (16 atoms): 125 s on 16 vCPUs (Intel Xeon)."]}